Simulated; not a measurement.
{"series": "Competing phases: perovskite BaTiO₃ with 6 M for Ba and 6 Hf for Ti in 8 formula units, with its cations in a quasi-random order, stress-free", "what_changes": "M", "about": "These values are gathered from the members' own records, and the series may have further members that aren't given here. A pair of members is compared in the methods that have both. The methods disagree on it if two put it in opposite orders, each by more than any stated margin, and it's otherwise too close to tell if one is within that margin. Signs are counted likewise. A percentage is null where the mean size is within the margin. Agreement between methods doesn't show that they're right.", "quantities": [{"quantity": "its energy over the compounds into which it could split, in meV per formula unit", "methods_and_checks": ["DFT in VASP at 0 K, in small ordered cells, from structures that the learned potential PET-MAD proposed. Each functional has its own relaxations, but for HSE06, which is on the r²SCAN+rVV10 structures. For such cells it has no check against measurements. A doped cell is one arrangement in one shape of cell, either of which can decide the sign of a change."], "members": [{"member": "Ca", "note": "As the cell repeats, its remaining Ba and Ti atoms form endless rows of sites under 4 Å apart. ", "r²SCAN+rVV10": 143.9, "PBEsol": 135.4, "LDA": 151.7, "HSE06": 128.0}, {"member": "Sr", "note": "As the cell repeats, its remaining Ba and Ti atoms form endless rows of sites under 4 Å apart."}]}]}